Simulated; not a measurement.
{"material": "R-3m MoB₂(10-14) on R-3m KPrTe₂(0001)", "family": "metals on semiconductors and insulators", "design": {"substrate": "KPrTe2", "film": "MoB2", "fit": 1}, "method": "One abrupt interface between two stoichiometric slabs in vacuum, at 0 K, with the film strained to the substrate. Indices are on the axes of each space group's standard setting. Each crystal was relaxed beforehand in r²SCAN+rVV10 in VASP. The learned potential PET-MAD ranked its faces and endings, and with D3 chose the arrangement, and but for magnetic metals and some other magnets set the film's thinning and inner displacements and each slab's far face, which DFT holds as they are. r²SCAN+rVV10 in our DFT code (PAW, 480 eV, dipole correction) relaxed up to 6 Å on each side of the interface, and the same atoms of each slab alone, for up to three pairs of endings. The values are those of the pair with the highest work of separation less the cost of its two cuts, which is the potential's less what the bare slabs gain in DFT. Band edges are those of the unstrained bulk crystals in HSE06, plus any spin–orbit shift from r²SCAN in VASP, lined up by the atoms' potentials in each slab's middle, and followed to the interface along any field there.", "check_against_measurements": {"summary": "The barriers were compared with published measurements on 249 pairs, whatever face was measured and with a pair's two barriers related by its measured gap, and were 0.45 eV off for electrons and 0.53 for holes (root mean square), with the largest misses on wide gaps. Their differences between two substrates under one metal beat predicting none, though for electrons only narrowly without the gaps of over 5 eV, but those between two metals on one substrate didn't: they were 0.44 eV off against 0.38, though 70% of those measured at 0.2 eV or more had the right sign. The works were compared with those of 62 pairs, mostly from liquid drops on ceramics or glass and then raised by 28% (the median by which the solid metals' calculated surface energies exceed their liquids' measured surface tensions), and were 0.76 J/m² too high on average, most of all on nitrides, SiC and diamond, and their differences were worse than predicting none (1.04 against 0.54 J/m²). The dipole is unchecked. Where two metals' barriers were calculated to differ by 0.65 eV or more, the measured difference was typically a third of that, so a ranking of metals is the calculation's, and may not hold in real contacts. The 25 electron barriers that were calculated at 0.6 eV or less, with 1.5 eV or more for holes, were 0.5 eV too low on average. About a fifth of the library was added after this comparison: most of its magnets, ordered alloys and semimetals, every crystal of over 24 atoms, and those with Pr, Nd or a noble gas. Eleven electron barriers with those metals, seven of them Cr's, were then 0.77 eV off, or 0.43 without Cr on BN, which was 2.2 eV too low. Three more were stopped unfinished.", "properties": {"electron barrier": {"bar": "missed, with an error in a change of substrate of 0.63 eV, against a bar of 0.40 and 1.31 for predicting no change", "least_change_taken_as_resolved": "0.65 eV"}, "hole barrier": {"bar": "missed, with an error in a change of substrate of 0.80 eV, against a bar of 0.40 and 1.71 for predicting no change", "least_change_taken_as_resolved": "0.8 eV"}}, "failed": {"a barrier's change between two metals on one substrate": "an error of 0.44 eV, against a bar of 0.40 and 0.38 for predicting no change", "work of separation": "an error in a change of 1.04 J/m², against a bar of 0.45 and 0.54 for predicting no change"}}, "known_limit": "Against measurements of liquid metals on crystals with a gap, this method's works of separation did worse than predicting no change. They are those of ideal, clean faces, and can be many times the measured ones, above all on diamond, SiC and nitrides.", "warnings": ["The 4f electrons of Pr are held in the core, as for a trivalent atom, by pslibrary's PAW files with an added f projector that was set by agreement with VASP.", "In real KPrTe₂, 4f levels can lie inside this gap, which may then be narrower, and neither code has them.", "Nothing tests how far the two crystals would react in time, or whether this interface could be grown. Other faces, endings or oxygen contents can give very different values."], "caution": "Some of these results are doubtful; see the notes after them.", "substrate": {"formula": "KPrTe2", "space_group": "R-3m", "lattice_lengths_A": [4.626, 4.626, 24.361], "face": "(0001)", "cells_in_the_ending": 2, "outer_planes_before_relaxing": "K, Te₂ at 2.3 Å", "on_the_relaxed_bare_face": "each element's outermost atom lies at a depth of 0.0 Å for K, 1.9 Å for Te and 3.7 Å for Pr", "hse06_gap_eV": 1.6, "r2scan_rvv10_gap_without_spin_orbit_coupling_eV": 1.53, "spin_orbit_coupling_included": true, "bare_ionisation_energy_eV": 2.29, "bare_electron_affinity_eV": 0.69}, "film": {"formula": "MoB2", "space_group": "R-3m", "lattice_lengths_A": [3.009, 3.009, 20.905], "face": "(10-14)", "cells_in_the_ending": 1, "outer_planes_before_relaxing": "MoB₂, MoB₂ at 1.0 Å, MoB₂ at 2.4 Å", "on_the_relaxed_bare_face": "each element's outermost atom lies at a depth of 0.0 Å for B and 0.1 Å for Mo", "note": "The lattice lengths are the unstrained crystal's, and the bare levels the strained film's.", "bare_work_function_eV": 4.72}, "fit": "3 cells of MoB₂(10-14) on 4 of KPrTe₂(0001), with [20-2-1] along [1-100], in 74.1 Å² and 138 atoms; the film is strained by +2.9% and +2.5% in the plane and −0.9% along its normal", "values": {"electron_barrier_eV": 1.66, "hole_barrier_eV": -0.06, "work_of_separation_J_per_m2": 0.48, "shortest_distance_across_A": 3.1, "interface_dipole_eV": 2.37}, "standard_errors": {"electron_barrier_eV": 0.2, "hole_barrier_eV": 0.2, "interface_dipole_eV": 0.2}, "definitions": {"electron_barrier_eV": "The substrate's conduction edge less the Fermi level.", "hole_barrier_eV": "The Fermi level less the substrate's valence edge.", "work_of_separation_J_per_m2": "The energy to part the interface into two relaxed slabs, with the film still strained.", "shortest_distance_across_A": "The shortest distance between an atom of the substrate and one of the film.", "interface_dipole_eV": "How far joining raises the film's levels against the substrate's, from where a common vacuum level puts them.", "standard_errors": "Rough allowances for tied endings, a field in a slab, charge in r²SCAN's bands or a semimetal's gap on the k-mesh. They aren't statistical, and leave out the method's own error."}, "search": ["the learned potential PET-MAD, with D3's dispersion, relaxed 32 placings, and has a work of separation of 0.59 J/m² for this one", "KPrTe₂(0001) is made neutral by a partly filled outer plane, and ends, before relaxing and in 2 cells of its face, in K, Te₂ at 2.3 Å", "MoB₂ ends, before relaxing and in one cell of its face, in MoB₂, MoB₂ at 1.0 Å, MoB₂ at 2.4 Å", "the potential has no spin, and was given La in place of Pr"], "other_endings": [], "bonding": "shortest distance across 3.10 Å (B–K, the film's atom first); contacts within 1.17 times their covalent radii and 0.7 Å of both atoms' shortest: B–K 5.4 per nm² at 3.10–3.16 Å, Mo–K 2.7 per nm² at 3.33–3.34 Å", "structure": {"cell_A": [[-6.939, -4.006, 0.0], [4.626, -8.013, 0.0], [0.0, 0.0, 50.4]], "symbols": "K Te Te Pr Pr Te Te K K Te Te Pr Pr Te Te K K Te Te Pr Pr Te Te K K Te Te Pr Pr Te Te K K Te Te Pr Pr Te Te K K Te Te Pr Pr Te Te K B Mo B B Mo B B Mo B B Mo B B Mo B B Mo B B Mo B B Mo B B Mo B B Mo B B Mo B B Mo B B Mo B B Mo B B Mo B B Mo B B Mo B B Mo B B Mo B B Mo B B Mo B B Mo B B Mo B B Mo B B Mo B B Mo B B Mo B B Mo B B Mo B B Mo B", "substrate_atoms": 48, "positions_from_the_learned_potential_A": [[-2.34, -4.02, 7.27], [-4.65, -5.36, 9.21], [-2.29, -1.33, 9.18], [0.02, -2.67, 11.0], [-4.65, -2.68, 11.01], [-2.31, -4.01, 12.81], [-0.0, -0.0, 12.81], [-2.31, -1.34, 15.08], [-4.63, -5.34, 15.08], [-4.63, -2.67, 17.36], [0.0, -2.67, 17.36], [-6.94, -4.01, 19.14], [-2.31, -4.01, 19.14], [-2.31, -1.34, 20.93], [-4.63, -5.34, 20.93], [0.0, -2.67, 23.2], [-4.63, -2.67, 23.2], [-2.31, -4.01, 25.48], [-6.94, -4.01, 25.48], [-4.65, -5.34, 27.26], [-2.29, -1.33, 27.34], [0.07, -2.66, 29.09], [-0.04, -10.7, 29.04], [-2.3, -4.15, 30.93], [-0.02, -8.03, 7.27], [-2.33, -9.36, 9.21], [0.02, -5.33, 9.18], [2.33, -6.67, 11.0], [-2.33, -6.69, 11.01], [-0.0, -8.01, 12.81], [2.31, -4.01, 12.81], [0.0, -5.34, 15.08], [-2.31, -9.35, 15.08], [-2.31, -6.68, 17.36], [2.31, -6.68, 17.36], [-4.63, -8.01, 19.14], [0.0, -8.01, 19.14], [-0.0, -5.34, 20.93], [-2.31, -9.35, 20.93], [2.31, -6.68, 23.2], [-2.31, -6.68, 23.2], [0.0, -8.01, 25.48], [-4.63, -8.01, 25.48], [-2.32, -9.37, 27.27], [0.02, -5.33, 27.29], [2.35, -6.62, 29.08], [-2.39, -6.72, 28.96], [-0.12, -7.93, 30.93], [0.53, -6.79, 42.99], [2.81, -7.26, 43.07], [-3.42, -9.07, 43.13], [-2.17, -10.14, 42.61], [0.1, -10.6, 42.24], [0.9, -8.36, 42.37], [2.16, -7.63, 40.96], [2.99, -5.38, 40.89], [-1.57, -9.79, 40.89], [-0.48, -10.94, 40.09], [0.38, -8.66, 40.0], [2.76, -9.07, 39.93], [2.43, -5.71, 38.67], [-2.14, -10.12, 38.61], [-1.27, -7.84, 38.55], [-0.19, -8.99, 37.76], [2.21, -9.39, 37.7], [3.05, -7.12, 37.64], [-2.68, -10.43, 36.37], [-1.85, -8.17, 36.31], [0.56, -8.56, 36.24], [1.65, -9.71, 35.44], [2.48, -7.45, 35.41], [-2.08, -11.87, 35.34], [-2.36, -8.47, 33.92], [-0.03, -8.91, 34.11], [0.71, -6.7, 33.71], [1.95, -7.76, 33.2], [4.2, -8.24, 33.25], [-1.99, -10.04, 33.32], [2.07, -9.46, 42.99], [-0.28, -1.92, 43.07], [-1.88, -11.75, 43.13], [-5.26, -4.79, 42.61], [-2.98, -5.26, 42.24], [-2.19, -3.02, 42.37], [-0.92, -2.29, 40.96], [4.53, -8.05, 40.89], [-4.65, -4.45, 40.89], [-3.57, -5.6, 40.09], [-2.71, -3.32, 40.0], [-0.33, -3.73, 39.93], [3.97, -8.38, 38.67], [-5.22, -4.78, 38.61], [0.27, -10.51, 38.55], [-3.28, -3.65, 37.76], [-0.87, -4.05, 37.7], [-0.03, -1.78, 37.64], [-5.76, -5.1, 36.37], [-0.31, -10.84, 36.32], [-2.52, -3.22, 36.24], [-1.43, -4.37, 35.43], [-0.6, -2.11, 35.41], [-5.17, -6.53, 35.32], [-0.84, -11.15, 33.98], [-3.12, -3.56, 34.11], [2.24, -9.37, 33.7], [-1.14, -2.41, 33.2], [1.11, -2.88, 33.21], [-5.08, -4.68, 33.32], [-1.01, -4.12, 42.99], [1.27, -4.59, 43.07], [-4.96, -6.4, 43.13], [-3.71, -7.47, 42.61], [-1.44, -7.93, 42.24], [-0.64, -5.69, 42.37], [0.62, -4.96, 40.96], [1.45, -2.71, 40.89], [-3.11, -7.12, 40.89], [-2.02, -8.27, 40.09], [-1.16, -5.99, 40.0], [1.21, -6.4, 39.93], [0.88, -3.04, 38.67], [-3.68, -7.45, 38.61], [-2.82, -5.17, 38.55], [-1.73, -6.32, 37.76], [0.67, -6.71, 37.7], [1.51, -4.45, 37.63], [-4.22, -7.76, 36.36], [-3.39, -5.51, 36.31], [-0.98, -5.89, 36.23], [0.11, -7.04, 35.43], [0.94, -4.78, 35.4], [-3.63, -9.2, 35.32], [-3.9, -5.79, 33.92], [-1.57, -6.23, 34.08], [-0.84, -4.02, 33.71], [0.4, -5.09, 33.17], [2.67, -5.58, 33.21], [-3.53, -7.36, 33.28]], "relaxed_positions_A": [[-2.34, -4.02, 7.27], [-4.65, -5.36, 9.21], [-2.29, -1.33, 9.18], [0.02, -2.67, 11.0], [-4.65, -2.68, 11.01], [-2.31, -4.01, 12.81], [0.0, 0.0, 12.81], [-2.31, -1.34, 15.08], [-4.63, -5.34, 15.08], [-4.63, -2.67, 17.36], [0.0, -2.67, 17.36], [-6.94, -4.01, 19.14], [-2.31, -4.01, 19.14], [-2.31, -1.34, 20.93], [-4.63, -5.34, 20.93], [0.0, -2.67, 23.2], [-4.63, -2.67, 23.2], [-2.31, -4.01, 25.48], [-6.94, -4.01, 25.48], [-4.66, -5.34, 27.23], [-2.3, -1.33, 27.33], [0.07, -2.66, 29.16], [-0.05, -10.71, 28.99], [-2.39, -4.18, 30.88], [-0.02, -8.03, 7.27], [-2.33, -9.36, 9.21], [0.02, -5.33, 9.18], [2.33, -6.67, 11.0], [-2.33, -6.69, 11.01], [0.0, -8.01, 12.81], [2.31, -4.01, 12.81], [0.0, -5.34, 15.08], [-2.31, -9.35, 15.08], [-2.31, -6.68, 17.36], [2.31, -6.68, 17.36], [-4.63, -8.01, 19.14], [0.0, -8.01, 19.14], [0.0, -5.34, 20.93], [-2.31, -9.35, 20.93], [2.31, -6.68, 23.2], [-2.31, -6.68, 23.2], [0.0, -8.01, 25.48], [-4.63, -8.01, 25.48], [-2.33, -9.38, 27.23], [0.02, -5.33, 27.29], [2.36, -6.62, 29.16], [-2.39, -6.72, 28.91], [-0.19, -7.99, 30.88], [0.53, -6.79, 42.95], [2.81, -7.26, 43.03], [-3.42, -9.07, 43.09], [-2.17, -10.13, 42.57], [0.1, -10.6, 42.2], [0.9, -8.36, 42.33], [2.16, -7.63, 40.92], [2.99, -5.37, 40.85], [-1.57, -9.79, 40.85], [-0.48, -10.94, 40.05], [0.38, -8.66, 39.96], [2.76, -9.07, 39.89], [2.43, -5.71, 38.63], [-2.14, -10.12, 38.57], [-1.27, -7.84, 38.51], [-0.18, -8.98, 37.73], [2.21, -9.39, 37.67], [3.05, -7.12, 37.6], [-2.7, -10.44, 36.33], [-1.87, -8.18, 36.3], [0.55, -8.56, 36.19], [1.67, -9.7, 35.4], [2.47, -7.45, 35.38], [-2.1, -11.88, 35.31], [-2.36, -8.46, 33.85], [-0.0, -8.9, 34.08], [0.71, -6.69, 33.61], [1.94, -7.77, 33.12], [4.23, -8.22, 33.22], [-1.96, -10.02, 33.28], [2.07, -9.46, 42.95], [-0.28, -1.92, 43.03], [-1.88, -11.74, 43.09], [-5.26, -4.79, 42.57], [-2.98, -5.26, 42.2], [-2.19, -3.02, 42.33], [-0.92, -2.29, 40.92], [4.53, -8.05, 40.85], [-4.65, -4.44, 40.85], [-3.57, -5.6, 40.05], [-2.71, -3.32, 39.96], [-0.33, -3.73, 39.89], [3.97, -8.38, 38.63], [-5.22, -4.78, 38.57], [0.27, -10.51, 38.51], [-3.26, -3.64, 37.73], [-0.87, -4.05, 37.66], [-0.03, -1.78, 37.6], [-5.78, -5.1, 36.33], [-0.32, -10.85, 36.31], [-2.53, -3.22, 36.19], [-1.42, -4.36, 35.39], [-0.6, -2.12, 35.38], [-5.18, -6.54, 35.29], [-0.82, -11.14, 33.88], [-3.1, -3.54, 34.08], [2.23, -9.38, 33.56], [-1.15, -2.42, 33.12], [1.13, -2.87, 33.18], [-5.05, -4.67, 33.28], [-1.01, -4.12, 42.95], [1.27, -4.59, 43.03], [-4.96, -6.4, 43.09], [-3.71, -7.46, 42.57], [-1.44, -7.93, 42.2], [-0.64, -5.69, 42.33], [0.62, -4.96, 40.92], [1.45, -2.7, 40.85], [-3.11, -7.11, 40.85], [-2.02, -8.27, 40.05], [-1.16, -5.99, 39.96], [1.21, -6.4, 39.89], [0.88, -3.04, 38.63], [-3.68, -7.45, 38.57], [-2.82, -5.16, 38.51], [-1.72, -6.31, 37.73], [0.67, -6.71, 37.66], [1.51, -4.45, 37.59], [-4.24, -7.77, 36.32], [-3.41, -5.51, 36.3], [-0.99, -5.89, 36.18], [0.12, -7.03, 35.39], [0.94, -4.78, 35.36], [-3.64, -9.21, 35.29], [-3.9, -5.79, 33.85], [-1.55, -6.22, 34.05], [-0.83, -4.02, 33.62], [0.37, -5.11, 33.07], [2.69, -5.57, 33.18], [-3.5, -7.34, 33.25]], "largest_force_eV_per_A": 0.065}, "notes_on_the_results": {"warnings": ["KPrTe₂'s bare levels, and so the dipole, are those of its partly filled plane, and may be far from a real surface's. So may the line-up, where the crystals hardly bond.", "The Fermi level has reached r²SCAN's own valence band, whose carriers hold it back, so the barriers are less sure. The edges are read just behind the relaxed atoms.", "A negative barrier's size isn't reliable, since the edges were corrected after the charge had settled, and the k-mesh misses the band's extremum. It means that there is little or no barrier, and that the other is about the gap."]}, "run_times": ["structure search with the learned potential PET-MAD and D3 (138 atoms): 211 s on 16 vCPUs (AMD EPYC).", "r²SCAN+rVV10 potentials and edges of a bulk crystal in our DFT code (4 atoms): 7 s on 16 vCPUs (Intel Xeon).", "HSE06 band edges of a bulk crystal in our DFT code (4 atoms): 36 s on 16 vCPUs (AMD EPYC).", "r²SCAN+rVV10 relaxation of a slab in our DFT code, 3 runs (48 to 138 atoms): 56 to 344 s each on 16 vCPUs (AMD EPYC, Intel Xeon).", "r²SCAN+rVV10 single point of a slab in our DFT code, 3 runs (48 to 138 atoms): 60 to 296 s each on 16 vCPUs (Intel Xeon)."]}